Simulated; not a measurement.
{"formula": "Gd2Ir2O7", "space_group": "Fd-3m", "property": "phonon spectrum", "method": {"name": "harmonic phonons by finite displacements in r²SCAN", "program": "The DFT code for the forces and phonopy 4.13 for the interpolation, with our own scripts for the force constants and sums", "known_error": "In our tests on crystals that r²SCAN makes magnetic metals, the highest optical frequency at Γ, without any longitudinal shift, was typically 4% from the measured one and at worst 19% (12 crystals), but it gave a stable ferromagnet (hcp Co) a large imaginary mode in two programs."}, "notes": ["The force constants are from frozen waves at 3 distinct wavevectors, on a superlattice that is at least 14 Å across.", "The electrons are smeared by 0.15 eV, which weakens any anomaly that comes from the Fermi surface.", "The sums over the modes are given whether or not the crystal survives to each temperature, and leave out anharmonicity, thermal expansion, the electrons' part and the spins' part.", "The k-points can move a metal's low modes far: in our tests a denser mesh raised one by half in one metal, and made a large imaginary one real in another.", "An instability that the Fermi surface causes between the calculated wavevectors could be missed, as could a weak one to a uniform strain.", "The Debye temperature is that of a Debye spectrum with the same mean frequency, and can lie far from the usual one, which rests on the sound waves.", "The dispersion's lines are in the reciprocal axes of the conventional cell, and run from Γ up to the wave that doubles the primitive cell. A point with * is interpolated, which is least sure for the lowest branches, and can make a real mode imaginary.", "The values leave out spin–orbit coupling.", "The remaining notes are on the crystal's structure and ground state.", "Without a U, r²SCAN can turn an insulating oxide or halide with moments into a metal.", "The magnetic orders were compared without spin–orbit coupling, which is strong on Ir, and can change which is lowest.", "r²SCAN can give a metal moments that are too large, or that the real one lacks, and can choose the wrong order."], "caution": "Some of these results are doubtful; see the notes after them.", "values": {"has_imaginary_modes": false, "highest_frequency_cm-1": 659, "optical_frequencies_at_gamma_cm-1": [60, 60, 60, 92, 92, 101, 101, 101, 139, 139, 139, 157, 157, 157, 196, 196, 202, 202, 202, 202, 239, 239, 239, 268, 310, 310, 310, 344, 344, 344, 347, 347, 347, 375, 375, 402, 402, 402, 413, 413, 413, 467, 487, 487, 493, 493, 493, 519, 558, 558, 558, 598, 598, 598, 619, 619, 619, 637, 637, 637, 654, 654, 654], "frequencies_at_zone_boundary_cm-1": {"L": [60, 63, 63, 74, 74, 99, 99, 108, 108, 117, 136, 136, 140, 148, 156, 156, 156, 156, 170, 178, 199, 199, 211, 219, 219, 234, 268, 290, 301, 301, 301, 340, 340, 356, 359, 359, 367, 367, 423, 425, 425, 427, 430, 430, 432, 453, 453, 469, 469, 484, 548, 567, 567, 570, 594, 594, 614, 616, 632, 632, 638, 640, 640, 648, 651, 651], "X": [69, 69, 83, 83, 83, 83, 104, 104, 119, 119, 137, 137, 144, 144, 158, 158, 162, 162, 162, 162, 202, 202, 210, 210, 214, 214, 286, 286, 299, 299, 316, 316, 331, 331, 370, 370, 389, 389, 401, 401, 428, 428, 443, 443, 452, 452, 453, 453, 459, 459, 564, 564, 568, 568, 596, 596, 627, 627, 628, 628, 629, 629, 643, 643, 659, 659]}, "dispersion_cm-1": {"(ζ, 0, 0)": {"ζ = 0": [0, 0, 0, 60, 60, 60, 92, 92, 101, 101, 101, 139, 139, 139, 157, 157, 157, 196, 196, 202, 202, 202, 202, 239, 239, 239, 268, 310, 310, 310, 344, 344, 344, 347, 347, 347, 375, 375, 402, 402, 402, 413, 413, 413, 467, 487, 487, 493, 493, 493, 519, 558, 558, 558, 598, 598, 598, 619, 619, 619, 637, 637, 637, 654, 654, 654], "ζ = 1/2*": [48, 48, 68, 68, 70, 86, 90, 104, 111, 111, 120, 132, 132, 144, 144, 156, 159, 183, 187, 189, 189, 202, 205, 227, 227, 250, 259, 298, 309, 309, 314, 330, 338, 338, 359, 359, 378, 391, 397, 397, 416, 425, 425, 431, 460, 469, 470, 476, 476, 476, 541, 562, 562, 570, 596, 596, 606, 622, 624, 624, 635, 641, 641, 647, 655, 655], "ζ = 1": [69, 69, 83, 83, 83, 83, 104, 104, 119, 119, 137, 137, 144, 144, 158, 158, 162, 162, 162, 162, 202, 202, 210, 210, 214, 214, 286, 286, 299, 299, 316, 316, 331, 331, 370, 370, 389, 389, 401, 401, 428, 428, 443, 443, 452, 452, 453, 453, 459, 459, 564, 564, 568, 568, 596, 596, 627, 627, 628, 628, 629, 629, 643, 643, 659, 659]}, "(ζ, ζ, 0)": {"ζ = 0": [0, 0, 0, 60, 60, 60, 92, 92, 101, 101, 101, 139, 139, 139, 157, 157, 157, 196, 196, 202, 202, 202, 202, 239, 239, 239, 268, 310, 310, 310, 344, 344, 344, 347, 347, 347, 375, 375, 402, 402, 402, 413, 413, 413, 467, 487, 487, 493, 493, 493, 519, 558, 558, 558, 598, 598, 598, 619, 619, 619, 637, 637, 637, 654, 654, 654], "ζ = 1/2*": [58, 66, 67, 71, 81, 90, 101, 107, 110, 119, 126, 136, 136, 139, 147, 154, 160, 171, 178, 190, 192, 195, 202, 223, 227, 237, 271, 276, 292, 296, 331, 339, 344, 349, 349, 356, 370, 387, 402, 417, 425, 428, 429, 436, 444, 456, 458, 466, 468, 480, 550, 566, 567, 569, 594, 598, 612, 619, 628, 631, 638, 639, 641, 646, 652, 656], "ζ = 1": [69, 69, 83, 83, 83, 83, 104, 104, 119, 119, 137, 137, 144, 144, 158, 158, 162, 162, 162, 162, 202, 202, 210, 210, 214, 214, 286, 286, 299, 299, 316, 316, 331, 331, 370, 370, 389, 389, 401, 401, 428, 428, 443, 443, 452, 452, 453, 453, 459, 459, 564, 564, 568, 568, 596, 596, 627, 627, 628, 628, 629, 629, 643, 643, 659, 659]}, "(ζ, ζ, ζ)": {"ζ = 0": [0, 0, 0, 60, 60, 60, 92, 92, 101, 101, 101, 139, 139, 139, 157, 157, 157, 196, 196, 202, 202, 202, 202, 239, 239, 239, 268, 310, 310, 310, 344, 344, 344, 347, 347, 347, 375, 375, 402, 402, 402, 413, 413, 413, 467, 487, 487, 493, 493, 493, 519, 558, 558, 558, 598, 598, 598, 619, 619, 619, 637, 637, 637, 654, 654, 654], "ζ = 1/4*": [40, 40, 60, 69, 69, 78, 95, 95, 105, 105, 119, 138, 138, 148, 148, 152, 152, 185, 185, 195, 199, 199, 204, 230, 230, 255, 257, 289, 309, 309, 331, 338, 338, 351, 351, 353, 373, 373, 406, 416, 416, 418, 418, 422, 459, 472, 472, 482, 482, 482, 535, 564, 564, 564, 595, 595, 605, 617, 626, 626, 638, 639, 639, 652, 653, 653], "ζ = 1/2": [60, 63, 63, 74, 74, 99, 99, 108, 108, 117, 136, 136, 140, 148, 156, 156, 156, 156, 170, 178, 199, 199, 211, 219, 219, 234, 268, 290, 301, 301, 301, 340, 340, 356, 359, 359, 367, 367, 423, 425, 425, 427, 430, 430, 432, 453, 453, 469, 469, 484, 548, 567, 567, 570, 594, 594, 614, 616, 632, 632, 638, 640, 640, 648, 651, 651]}}, "density_of_states": {"bin_width_cm-1": 40, "percent_of_modes": [0, 7, 8, 11, 8, 6, 2, 5, 8, 4, 8, 9, 1, 1, 8, 9, 6]}, "mean_frequency_cm-1": 345, "mean_frequency_by_element_cm-1": {"Gd": 126, "Ir": 191, "O": 451}, "debye_temperature_of_the_mean_frequency_K": 661, "widest_gap_cm-1": 26, "branch_groups": [{"branches": 50, "range_cm-1": [0, 493], "kinetic_energy_percent": {"O": 53, "Gd": 24, "Ir": 23}}, {"branches": 4, "range_cm-1": [519, 573], "kinetic_energy_percent": {"O": 96}}, {"branches": 12, "range_cm-1": [594, 659], "kinetic_energy_percent": {"O": 97}}], "zero_point_energy_meV_per_atom": 64.1, "vibrational_free_energy_meV_per_atom": {"50 K": 64, "100 K": 62, "200 K": 52, "298 K": 34, "600 K": -56, "1000 K": -232}, "vibrational_entropy_J_per_K_mol_atoms": {"50 K": 1.7, "100 K": 5.6, "200 K": 13.7, "298 K": 20.7, "600 K": 35.8, "1000 K": 47.9}, "isochoric_heat_capacity_J_per_K_mol_atoms": {"50 K": 3.5, "100 K": 8.3, "200 K": 15.4, "298 K": 19.3, "600 K": 23.2, "1000 K": 24.3}, "isochoric_specific_heat_at_298_K_J_per_g_K": 0.262, "mean_on_site_force_constant_N_per_m": {"Gd": 192, "Ir": 565, "O": 212}, "rms_displacement_along_one_axis_at_298_K_Å": {"Gd": 0.074, "Ir": 0.048, "O": 0.072}, "rms_displacement_along_one_axis_at_0_K_Å": {"Gd": 0.033, "Ir": 0.024, "O": 0.053}}, "structure": {"origin_choice": 2, "cell": {"a": 10.249}, "sites": [["Gd", "16c", 0, 0, 0], ["Ir", "16d", 0.5, 0.5, 0.5], ["O", "8a", 0.125, 0.125, 0.125], ["O", "48f", 0.4151, 0.125, 0.125]], "relaxed_in": "r²SCAN", "starting_structure": "a guess, made by putting other elements into another crystal's structure, and relaxing or resizing it with learned potentials"}, "ground_state": {"method": "r²SCAN", "program": "dft", "energy_above_hull_meV_per_atom": 0, "magnetic_order": "ferromagnetic", "kind_of_order_is_decided_in_this_method": false}, "notes_on_the_results": {"notes": ["The zone's boundary is listed only where a wave doubles the cell. The softest mode there has 99% of its kinetic energy on Gd, and moves the atoms mostly across the wavevector. Gd moves furthest.", "It's calculated as a metal, without LO–TO splitting, so if the real crystal has a gap, the top of each band of modes may be too low.", "The forces are those of its calculated ferromagnetic order at 0 K.", "The remaining notes are on the crystal's structure and ground state.", "The magnetic order is undecided, since the lowest states are too close to rank with confidence.", "The Ir ions lie on a symmetry axis and, by a rough count from the net moment, may have their d level partly filled, and no run started from a Jahn–Teller distortion that alternates from ion to ion. So r²SCAN could have missed a gap that needs such a distortion, or an order of the orbitals or charges.", "Spin–orbit coupling takes the ground state's density of states at the Fermi level from 0.26 to 0.37 per eV per atom."]}, "run_times": {"this_property": ["r²SCAN single point, 20 runs (spin-polarised): from 55 s (22 atoms, 8×8×8 k-mesh) to 16 min (44 atoms, 256 k-points) on 16 vCPUs (Intel Xeon), summing to 3.0 h.", "phonopy, phonon spectrum and thermal properties from given force constants (22 atoms): 2 s on 4 vCPUs (Intel Xeon).", "phonopy, phonon density of states from given force constants (22 atoms): 2 s on 4 vCPUs (Intel Xeon).", "phonopy, phonon dispersion from given force constants (22 atoms): 2 s on 4 vCPUs (Intel Xeon).", "Together these used 49 vCPU-hours."]}}